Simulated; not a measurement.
{"title": "Electromigration barriers: the Si antisite with a vacancy in NbSi2", "crystal": {"formula": "NbSi2", "structure": "C40", "space group": "P6_222 (180)", "r²SCAN conventional cell's edges in Å, and its angles": [4.794, 4.794, 6.582, 90.0, 90.0, 120.0]}, "method": "Plane-wave PAW DFT in our DFT code, in a periodic cell of 162 sites, at the perfect crystal's lattice at 0 K, with no spin–orbit coupling or zero-point energy. The learned potential PET-MAD proposed the starting structures, and gives none of the values. Structures and vibrations are r²SCAN's, without spin, with 0.25 eV of Gaussian smearing and k-points about 0.25 Å⁻¹ apart. Energies are single points on an interpolated mesh that is three times as fine, extrapolated from 0.15 eV of smearing to none, each with a search for lower electronic and magnetic states at 0.25 Å⁻¹. PBEsol and RPBE take those structures, scaled to their own volumes of the crystal. The smooth cutoff's middle is 360 eV in r²SCAN and 360 eV in the others. Each energy is corrected to zero pressure, by r²SCAN's stress and bulk modulus. The vibrations of form 2, the saddle of hop 11 and the saddle of hop 13 were run separately, in 60 minutes on an H100, and aren't among its listed runs.", "lab_check": "This method missed its lab check. The main method differed from the measured values of 12 energies of vacancies' formation and migration by 12% on average; 5 elements' activation energies of self-diffusion by 3% on average; 5 elements' diffusion coefficients at high temperatures by a factor of 6.9 on average (all too low); 7 tracers' activation energies in compounds by 27% on average (5 too high); and 4 tracers' diffusion coefficients in compounds by a factor of 110 on average (all too low). Those are in Al, Co, Cu, Mo, MoSi2, Ni2Si, Ni3Al, NiAl, TiAl and W, and we found no firm value for Ru, Rh or Ir. Only the compounds' tracers were outside our limits. Compounds were taken as exactly stoichiometric, though a slight excess of one element can move their energies by more than these misses.", "our_tests": "In r²SCAN, in five or six crystals of high symmetry, cells of over twice the size moved 24 single defects' formation energies by 2% on average (0.13 eV at most), and 10 vacancies' barriers by 2% (0.08 eV). One of those cells' 9 searches for an interstitial missed its lowest form, by 0.2 eV. Denser k-points moved such energies by under 1% on average, and prefactors by up to threefold. A second search, on another potential, repeated 20 of 20 defects' barriers, and VASP's single points differed on 13 by under 1% on average (0.04 eV at most). A search can still miss a lower form or route. ", "about": "As this defect travels it carries 2 Nb atoms the other way and 1 Si atom with it. A migration barrier is the highest saddle of the lowest route found on which the defect advances without end, over the lowest form that has the same atoms, which needn't lie on that route. How much it carries depends on its number too, so the activation energy adds its formation energy, with atoms taken from or given to the bulk. That is an effective energy at 300 °C, with the chemical potentials that the bulk's single defects set at the exact composition. Rates are from classical harmonic transition-state theory, with the forms in equilibrium with each other, and are poor for barriers under about 0.15 eV. All methods use r²SCAN's vibrations of all the free atoms, in which any mode under 1.0 THz counts as that, but for a saddle's unstable one. Diffusion is that of a walk on the listed hops. A hop with no prefactor of its own takes that of r²SCAN's limiting one, and a form with no vibrations of its own takes the entropy of r²SCAN's lowest. The walk's count of parallel paths can be threefold off. The temperatures stand for a working chip, an accelerated test and the hottest step in making its wiring, at zero pressure. The current's force isn't calculated here. Lengths are in Å, volumes in Å³, charges in e and moments in μB. Directions have three indices. Bader charges are rough, and are left out where the program found their basins unstable.", "search": {"about": "The potential tried hops of near atoms of either element into an empty site, and of two in a chain where one alone fell back. The defect had to stay within about 5 Å across, with at most three further misplaced atoms or empty sites. It sought no saddle over 7 eV. r²SCAN screened the likely hops by single points, and refined the lowest routes by climbing-image elastic bands.", "on the potential": {"forms": 126, "elastic bands": 581}, "in r²SCAN": {"single points": 29, "relaxations": 15, "elastic bands": 20}}, "effective formation energy of its lowest form, eV": {"r²SCAN": 5.39, "PBEsol": 5.39, "RPBE": 4.97, "spread": "0.42 eV, or 8% of their mean size"}, "binding energy of form 1 against its parts far apart (Nb vacancy and Si on Nb's site), in eV, positive if bound": {"r²SCAN": 0.36, "PBEsol": 0.34, "RPBE": 0.33}, "supercell": [[0.0, 0.0, 13.1637], [14.3827, 0.0, 0.0], [7.1914, 12.4558, 0.0]], "perfect crystal, in r²SCAN": {"Si": {"mean Bader charge": -0.45, "mean Bader volume": 15.0}, "Nb": {"mean Bader charge": 0.9, "mean Bader volume": 13.7}}, "forms, with energies over each method's lowest": [{"form": 1, "energy, eV": {"r²SCAN": 0.0, "PBEsol": 0.0, "RPBE": 0.0}, "in r²SCAN": {"parts": [{"part": "Nb vacancy", "neighbours": {"Si": "1 at 2.34, 1 at 2.46, 1 at 2.48, 1 at 2.50, 2 at 2.66, 2 at 2.68, 1 at 2.79, 1 at 2.82", "Nb": "1 at 3.26, 2 at 3.28, 1 at 3.30"}, "neighbours in the perfect cell": {"Si": "4 at 2.61, 4 at 2.73, 2 at 2.84", "Nb": "4 at 3.25"}, "neighbours' mean Bader charges": {"Si": -0.32, "Nb": 0.87}}, {"part": "Si on Nb's site", "neighbours": {"Si": "1 at 2.38, 1 at 2.50, 1 at 2.58, 1 at 2.59, 1 at 2.61, 1 at 2.79, 1 at 2.81, 1 at 3.07", "Nb": "1 at 2.76, 1 at 2.81"}, "Bader charge": -0.1, "Bader volume": 14.8}], "the parts' distances from each other, from an antisite's lattice site": [4.7], "other atoms far off any site, with that distance": [["Si", 0.74]], "structure": {"elements, in order": "Si109Nb52", "positions": [[2.4442, 2.7893, 3.3159], [13.1265, 3.4835, 5.4642], [15.8822, 3.633, 1.1031], [14.4202, 1.2712, 3.3167], [3.5143, 0.636, 5.4099], [1.41, 0.6138, 1.2577], [2.3849, 2.8273, 9.8871], [13.1058, 3.419, 12.0783], [15.6431, 3.4923, 7.6881], [14.3863, 1.318, 9.8891], [3.6581, 0.6475, 12.0832], [1.1343, 0.6484, 7.6741], [7.1807, 2.8142, 3.2869], [3.5412, 3.4907, 5.4855], [6.0631, 3.4934, 1.0994], [4.7426, 1.2636, 3.2818], [8.4376, 0.6528, 5.4861], [5.9425, 0.6687, 1.0921], [7.1872, 2.8352, 9.8654], [3.5435, 3.5112, 12.0635], [6.0442, 3.4864, 7.674], [4.7798, 1.3161, 9.8793], [8.4352, 0.6552, 12.066], [5.9127, 0.6566, 7.6747], [4.809, 6.9926, 3.2943], [15.5245, 7.6423, 5.4818], [18.0445, 7.664, 1.0947], [16.8021, 5.448, 3.2905], [6.0568, 4.8112, 5.4884], [3.6329, 4.8718, 1.1023], [4.7995, 6.9975, 9.8672], [15.5199, 7.653, 12.0621], [18.04, 7.6499, 7.6783], [16.786, 5.4702, 9.8668], [6.0579, 4.8183, 12.0628], [3.5355, 4.8089, 7.6747], [12.0523, 2.689, 3.248], [8.3273, 3.4837, 5.4737], [10.8492, 3.4233, 1.0706], [9.5872, 1.2979, 3.2882], [13.2302, 0.6584, 5.5167], [10.7142, 0.6561, 1.0927], [11.9714, 2.8294, 9.8517], [8.3282, 3.4917, 12.0626], [10.849, 3.4859, 7.6748], [9.5741, 1.3101, 9.8607], [13.1504, 0.7707, 12.1181], [10.7238, 0.6563, 7.6775], [9.5938, 6.9916, 3.2894], [5.9461, 7.647, 5.4859], [8.453, 7.6453, 1.1009], [7.2066, 5.4568, 3.2885], [10.8521, 4.7897, 5.4762], [8.353, 4.7991, 1.0906], [9.5863, 6.994, 9.8701], [5.9374, 7.6669, 12.0673], [8.4457, 7.6436, 7.6746], [7.1931, 5.4703, 9.8702], [10.8306, 4.8025, 12.0573], [8.3274, 4.8061, 7.6728], [7.2296, 11.1665, 3.2746], [17.9163, 11.7911, 5.4929], [20.3676, 11.8137, 1.1119], [19.1971, 9.6371, 3.2858], [8.4573, 8.9678, 5.4828], [5.9439, 8.9901, 1.104], [7.1941, 11.1584, 9.8904], [17.9023, 11.8015, 12.061], [20.4486, 11.8012, 7.6779], [19.1811, 9.6308, 9.8745], [8.4442, 8.9768, 12.0626], [5.9395, 8.969, 7.6769], [14.3863, 6.9804, 3.2877], [10.7343, 7.6377, 5.4781], [13.2497, 7.6411, 1.0971], [12.011, 5.4381, 3.2941], [15.6385, 4.8048, 5.471], [13.1426, 4.8604, 1.1118], [14.38, 6.9827, 9.8717], [10.7291, 7.645, 12.0721], [13.2404, 7.6398, 7.6783], [11.9888, 5.458, 9.8705], [15.6481, 4.8447, 12.0503], [13.1291, 4.8017, 7.6733], [11.9165, 11.183, 3.3131], [8.485, 11.8259, 5.3922], [10.7425, 11.812, 1.1694], [9.5921, 9.6327, 3.2956], [13.2346, 8.9585, 5.4832], [10.7191, 8.9692, 1.107], [11.9681, 11.1393, 9.8697], [8.3181, 11.8636, 12.0899], [10.8425, 11.8121, 7.6726], [9.5886, 9.6333, 9.8751], [13.2336, 8.9624, 12.0718], [10.7257, 8.9592, 7.6852], [16.7742, 11.1396, 3.29], [13.1203, 11.7875, 5.4944], [15.642, 11.8028, 1.0943], [14.3626, 9.6281, 3.2985], [18.0523, 8.9686, 5.4818], [15.5167, 8.9758, 1.1037], [16.771, 11.1341, 9.8714], [13.1073, 11.7957, 12.0693], [15.6363, 11.7947, 7.678], [14.3774, 9.6168, 9.8732], [18.0367, 8.9751, 12.0626], [15.517, 8.9579, 7.6775], [13.8723, 2.3508, 1.1329], [1.2021, 2.09, 5.5104], [13.1872, 2.0782, 7.6837], [1.1691, 2.1153, 12.1221], [2.3923, 0.0031, 9.8799], [3.6304, 2.1056, 1.0752], [5.9721, 2.0691, 5.4749], [7.1656, -0.0096, 3.2924], [3.5938, 2.0757, 7.6807], [5.9925, 2.0792, 12.0604], [7.1808, -0.0045, 9.8707], [15.6098, 6.2506, 1.0973], [3.5993, 6.2353, 5.4833], [4.8145, 4.1609, 3.3032], [15.5802, 6.2271, 7.6769], [3.6088, 6.2454, 12.0583], [4.7941, 4.1529, 9.8722], [8.38, 2.0684, 1.097], [10.7804, 2.0684, 5.486], [11.9865, -0.013, 3.3273], [8.3787, 2.0724, 7.6735], [10.7648, 2.0641, 12.0236], [11.9787, -0.0029, 9.8649], [6.0154, 6.2433, 1.097], [8.3982, 6.2164, 5.481], [9.6102, 4.121, 3.2761], [5.9925, 6.228, 7.6782], [8.3886, 6.2336, 12.0661], [9.5848, 4.1549, 9.8628], [17.9639, 10.3797, 1.0938], [6.0218, 10.3808, 5.4806], [7.1984, 8.2962, 3.2945], [17.9816, 10.3796, 7.679], [5.9791, 10.4161, 12.0773], [7.193, 8.3152, 9.8736], [10.8062, 6.19, 1.0989], [13.1852, 6.2203, 5.4794], [14.4135, 4.1139, 3.253], [10.7857, 6.2194, 7.6749], [13.1844, 6.2113, 12.0662], [14.3807, 4.1538, 9.8767], [8.3752, 10.4005, 1.0776], [10.7869, 10.3633, 5.5131], [11.9893, 8.2845, 3.2835], [8.3849, 10.3851, 7.6796], [10.7803, 10.3876, 12.0756], [11.9848, 8.297, 9.8759], [13.1606, 10.3842, 1.1096], [15.5805, 10.3742, 5.4857], [16.7835, 8.3042, 3.2913], [13.1804, 10.3766, 7.6848], [15.5636, 10.3779, 12.0662], [16.7803, 8.3051, 9.8707]]}}}, {"form": 2, "energy, eV": {"r²SCAN": 0.14, "PBEsol": 0.16, "RPBE": 0.14}, "in r²SCAN": {"parts": ["Nb vacancy", "Si on Nb's site"], "the parts' distances from each other, from an antisite's lattice site": [4.7], "other atoms far off any site, with that distance": [["Si", 0.75]], "its vibrations' entropy over form 1's, with thermal expansion, in k": 0.1, "its share of these defects at 300 °C": 0.06}}, {"form": 3, "energy, eV": {"r²SCAN": 0.22, "PBEsol": 0.24, "RPBE": 0.22}, "in r²SCAN": {"parts": ["Nb vacancy", "Si on Nb's site"], "the parts' distances from each other, from an antisite's lattice site": [4.79], "other atoms far off any site, with that distance": [["Si", 0.84]]}}, {"form": 4, "energy, eV": {"r²SCAN": 0.31, "PBEsol": 0.31, "RPBE": 0.29}, "in r²SCAN": {"parts": ["Nb vacancy", "Si on Nb's site"], "the parts' distances from each other, from an antisite's lattice site": [4.79], "other atoms far off any site, with that distance": [["Si", 0.72]]}}, {"form": 5, "energy, eV": {"r²SCAN": 0.34, "PBEsol": 0.44, "RPBE": 0.37}, "in r²SCAN": {"parts": ["Nb vacancy", "Nb vacancy", {"part": "Si interstitial", "neighbours": {"Si": "1 at 2.32, 1 at 2.41, 1 at 2.43, 1 at 2.60, 1 at 2.90", "Nb": "1 at 2.65, 1 at 2.74"}}], "dumbbell": "Si and Si share Si's site, 2.32 Å apart.", "the parts' distances from each other": [5.0, 1.41, 3.7], "other atoms far off any site, with that distance": [["Si", 1.19]]}}, {"form": 6, "energy, eV": {"r²SCAN": 0.35, "PBEsol": 0.32, "RPBE": 0.32}, "in r²SCAN": {"parts": ["Nb vacancy", "Si on Nb's site"], "the parts' distances from each other, from an antisite's lattice site": [5.0], "other atoms far off any site, with that distance": [["Si", 0.73]]}}, {"form": 7, "energy, eV": {"r²SCAN": 0.37, "PBEsol": 0.37, "RPBE": 0.33}, "in r²SCAN": {"parts": ["Nb vacancy", "Si on Nb's site"], "the parts' distances from each other, from an antisite's lattice site": [4.79], "other atoms far off any site, with that distance": [["Si", 0.76]]}}, {"form": 8, "energy, eV": {"r²SCAN": 0.7, "PBEsol": 0.82, "RPBE": 0.7}, "in r²SCAN": {"parts": ["Nb vacancy", "Si on Nb's site"], "the parts' distances from each other, from an antisite's lattice site": [4.79], "other atoms far off any site, with that distance": [["Si", 1.18], ["Si", 0.74]]}}, {"form": 9, "energy, eV": {"r²SCAN": 1.14, "PBEsol": 1.85, "RPBE": 1.38}, "in r²SCAN": {"parts": ["Nb vacancy", "Nb vacancy", {"part": "Si interstitial", "neighbours": {"Si": "4 at 2.23", "Nb": "2 at 2.70"}}], "the parts' distances from each other": [4.79, 2.6, 2.6], "other atoms far off any site, with that distance": [["Si", 0.71], ["Si", 0.71]]}}, {"form": 10, "energy, eV": {"r²SCAN": 1.59, "PBEsol": 2.19, "RPBE": 1.81}, "in r²SCAN": {"parts": ["Nb vacancy", "Nb vacancy", {"part": "Si interstitial", "neighbours": {"Si": "2 at 2.25, 2 at 2.30", "Nb": "2 at 2.76"}}], "the parts' distances from each other": [4.79, 2.5, 2.5], "other atoms far off any site, with that distance": [["Si", 0.94], ["Si", 0.94]]}}, {"form": 11, "energy, eV": {"r²SCAN": 1.84, "PBEsol": 2.46, "RPBE": 2.03}, "in r²SCAN": {"parts": ["Nb vacancy", "Nb vacancy", {"part": "Si interstitial", "neighbours": {"Si": "1 at 2.22, 1 at 2.25, 2 at 2.27", "Nb": "1 at 2.60, 1 at 2.69"}}], "dumbbell": "Si and Si share Si's site, 2.28 Å apart.", "the parts' distances from each other": [5.0, 5.3, 2.49], "other atoms far off any site, with that distance": [["Si", 0.99]]}}, {"form": 12, "energy, eV": {"r²SCAN": 3.92, "PBEsol": 4.14, "RPBE": 3.77}, "in r²SCAN": {"parts": ["Nb vacancy", "Nb vacancy", "Si on Nb's site", "Nb on Si's site", {"part": "Si interstitial", "neighbours": {"Si": "1 at 2.23, 2 at 2.51, 2 at 2.59", "Nb": "1 at 2.51, 2 at 2.63"}}], "dumbbell": "Si and Si share Nb's site, 2.23 Å apart along about ⟨210⟩.", "the parts' distances from each other, from an antisite's lattice site": [4.79, 4.79, 2.73, 3.72, 4.79, 2.73, 3.72, 2.84, 1.3, 1.53], "other atoms far off any site, with that distance": [["Nb", 0.98], ["Si", 0.93], ["Si", 0.65]]}}], "hops, with energies likewise": [{"hop": 1, "from form": 6, "to form": 5, "moves": ["Si goes 1.35 Å along about ⟨12-2⟩, from Nb's site to off the sites", "Si goes 0.94 Å along about ⟨212⟩, from Si's site to off the sites"], "saddle, eV": {"r²SCAN": 0.42, "PBEsol": 0.38, "RPBE": 0.38}}, {"hop": 2, "from form": 3, "to form": 4, "moves": ["Si goes 1.55 Å along about ⟨210⟩"], "saddle, eV": {"r²SCAN": 0.51, "PBEsol": 0.45, "RPBE": 0.43}}, {"hop": 3, "from form": 8, "to form": 4, "moves": ["Si goes 1.25 Å along about ⟨210⟩, from off the sites to Si's site"], "saddle, eV": {"r²SCAN": 0.75, "PBEsol": 0.76, "RPBE": 0.71}}, {"hop": 4, "from form": 3, "to form": 3, "moves": ["Si goes 2.18 Å along about ⟨010⟩, from Si's site to Nb's site", "Si goes 1.86 Å, from Nb's site to Si's site"], "saddle, eV": {"r²SCAN": 1.14, "PBEsol": 1.22, "RPBE": 1.1}}, {"hop": 5, "from form": 1, "to form": 1, "moves": ["Si goes 3.87 Å along about ⟨1-11⟩, from Nb's site to Nb's site"], "saddle, eV": {"r²SCAN": 1.59, "PBEsol": 2.12, "RPBE": 1.74}}, {"hop": 6, "from form": 7, "to form": 9, "moves": ["Si goes 2.64 Å, from Nb's site to off the sites", "Si goes 0.64 Å along about ⟨201⟩"], "saddle, eV": {"r²SCAN": 1.67, "PBEsol": 2.14, "RPBE": 1.79}}, {"hop": 7, "from form": 10, "to form": 3, "moves": ["Si goes 1.82 Å, from off the sites to Nb's site", "Si goes 1.25 Å, from off the sites to Si's site"], "saddle, eV": {"r²SCAN": 1.64, "PBEsol": 2.19, "RPBE": 1.82}}, {"hop": 8, "from form": 6, "to form": 11, "moves": ["Si goes 3.22 Å along about ⟨201⟩, from Nb's site to Si's site", "Si goes 1.83 Å along about ⟨121⟩, from Si's site to off the sites"], "saddle, eV": {"r²SCAN": 2.31, "PBEsol": 2.79, "RPBE": 2.39}}, {"hop": 9, "from form": 5, "to form": 11, "moves": ["Si goes 2.11 Å along about ⟨-111⟩, from off the sites to Si's site", "Si goes 1.82 Å, from Si's site to off the sites", "Si goes 1.08 Å along about ⟨212⟩, from off the sites to Si's site"], "saddle, eV": {"r²SCAN": 2.76, "PBEsol": 3.08, "RPBE": 2.73}}, {"hop": 10, "from form": 1, "to form": 6, "moves": ["Nb goes 3.28 Å, from Nb's site to Nb's site", "Si swings aside and back", "Si swings aside and back"], "saddle, eV": {"r²SCAN": 4.06, "PBEsol": 4.22, "RPBE": 3.82}, "r²SCAN Vineyard prefactor from form 1, THz": 23.0}, {"hop": 11, "from form": 2, "to form": 7, "moves": ["Nb goes 3.29 Å, from Nb's site to Nb's site", "Si swings aside and back"], "saddle, eV": {"r²SCAN": 4.4, "PBEsol": 4.48, "RPBE": 4.13}, "r²SCAN Vineyard prefactor from form 1, THz": 84.0}, {"hop": 12, "from form": 2, "to form": 4, "moves": ["Nb goes 3.3 Å, from Nb's site to Nb's site", "Si swings aside and back"], "saddle, eV": {"r²SCAN": 4.44, "PBEsol": 4.49, "RPBE": 4.22}, "r²SCAN Vineyard prefactor from form 1, THz": 110.0}, {"hop": 13, "from form": 8, "to form": 12, "moves": ["Nb goes 2.45 Å, from Nb's site to off the sites"], "saddle, eV": {"r²SCAN": 4.47, "PBEsol": 4.62, "RPBE": 4.25}, "r²SCAN Vineyard prefactor from form 1, THz": 45.0}], "directions": {"in the basal plane": {"the hops in one period of r²SCAN's route, each in some orientation and sense": [12, 2, 4, 2, 12, 11, 6, 6, 11], "limiting hop": {"r²SCAN": 12, "PBEsol": 12, "RPBE": 12}, "migration barrier, eV": {"r²SCAN": 4.44, "PBEsol": 4.49, "RPBE": 4.22, "spread": "0.27 eV, or 6% of their mean size"}, "form 1 isn't on this route, whose barrier from its own lowest form is, in eV": {"r²SCAN": 4.31, "PBEsol": 4.33, "RPBE": 4.08}, "activation energy, with its formation, eV": {"r²SCAN": 9.84, "PBEsol": 9.88, "RPBE": 9.19, "spread": "0.69 eV, or 7% of their mean size"}, "r²SCAN migration volume": 7.8, "rates": {"r²SCAN unstable mode, i THz": 2.8, "r²SCAN Vineyard prefactor from form 1, in the fixed cell, THz": 110.0, "prefactor with thermal expansion, as used, THz": 1500.0, "log10 of the passages over one such saddle each way, per second, over the number of defects in the lowest form": {"100 °C": {"r²SCAN": -44.8, "PBEsol": -45.5, "RPBE": -41.9, "spread": 3.6}, "300 °C": {"r²SCAN": -23.9, "PBEsol": -24.3, "RPBE": -22.0, "spread": 2.3}, "400 °C": {"r²SCAN": -18.1, "PBEsol": -18.4, "RPBE": -16.4, "spread": 2.0}}}, "log10 of the defect's own diffusion coefficient at 300 °C, in cm²/s": {"r²SCAN": -39.5, "PBEsol": -40.1, "RPBE": -37.5}, "limiting saddle, in r²SCAN": {"moving atoms": [{"element": "Nb", "off the straight line": 0.72, "neighbours": {"Si": "1 at 2.43, 1 at 2.49, 1 at 2.58, 1 at 2.64, 1 at 2.70, 1 at 2.85"}, "Bader charge": 0.91, "Bader volume": 16.4}, {"element": "Si", "off the straight line": 0.68, "neighbours": {"Si": "1 at 2.37, 1 at 2.49, 1 at 2.51, 1 at 2.53, 1 at 2.65", "Nb": "1 at 2.49, 1 at 2.55, 1 at 2.75"}, "Bader charge": -0.31, "Bader volume": 14.5}], "structure": {"elements, in order": "Si109Nb52", "positions": [[2.4258, 2.8417, 3.3446], [13.1364, 3.5243, 5.5357], [15.6781, 3.3342, 1.2483], [14.3651, 1.4564, 3.2588], [3.65, 0.6642, 5.4805], [1.1548, 0.7071, 1.0792], [2.4335, 2.838, 9.8496], [13.2322, 3.4141, 12.1315], [15.6468, 3.5184, 7.6849], [14.4079, 1.3381, 9.856], [3.6597, 0.6581, 12.0664], [1.143, 0.6739, 7.6811], [7.1645, 2.8564, 3.2984], [3.5517, 3.5234, 5.4801], [6.0166, 3.5084, 1.0924], [4.7978, 1.3172, 3.3005], [8.4281, 0.663, 5.4946], [5.9178, 0.6424, 1.0946], [7.2064, 2.8464, 9.8729], [3.6763, 3.4493, 12.0765], [6.0739, 3.5077, 7.6723], [4.8113, 1.3193, 9.8615], [8.4365, 0.6291, 12.0682], [5.9426, 0.665, 7.6741], [4.791, 7.0064, 3.2925], [15.5148, 7.658, 5.4654], [18.0736, 7.6759, 1.1122], [16.7044, 5.6161, 3.2687], [6.0421, 4.8248, 5.4833], [3.4161, 4.8313, 1.0799], [4.8055, 7.0113, 9.8639], [15.4899, 7.5891, 12.07], [18.0403, 7.6741, 7.6682], [16.8836, 5.577, 9.7518], [6.0525, 4.8326, 12.0603], [3.5567, 4.8075, 7.6508], [12.0336, 2.7955, 3.3734], [8.318, 3.5066, 5.5002], [10.5154, 3.5291, 1.0169], [9.5296, 1.3425, 3.325], [13.2469, 0.6763, 5.4795], [10.4769, 0.5577, 1.0904], [11.9954, 2.8685, 9.8899], [8.3311, 3.513, 12.0686], [10.8615, 3.5182, 7.7057], [9.596, 1.3251, 9.8804], [13.2804, 0.7253, 12.0576], [10.7323, 0.6671, 7.6887], [9.595, 6.9879, 3.2853], [5.9446, 7.671, 5.4807], [8.4656, 7.646, 1.092], [7.1872, 5.4828, 3.3001], [10.8474, 4.8137, 5.5023], [8.2904, 4.8224, 1.1128], [9.5952, 6.9984, 9.8769], [5.9472, 7.6555, 12.066], [8.4516, 7.6599, 7.6792], [7.2002, 5.4834, 9.8663], [10.882, 4.8359, 12.0435], [8.3456, 4.8257, 7.6835], [7.1807, 11.1731, 3.2966], [17.9323, 11.8267, 5.47], [20.4422, 11.7404, 1.0969], [19.1851, 9.6387, 3.28], [8.446, 8.9757, 5.4811], [5.9276, 8.9712, 1.0924], [7.1919, 11.1589, 9.8643], [17.9128, 11.7696, 12.0406], [20.4324, 11.8222, 7.6771], [19.1699, 9.6299, 9.8671], [8.4619, 8.9635, 12.0632], [5.939, 8.9823, 7.6735], [14.4643, 6.8851, 3.1531], [10.7286, 7.6612, 5.4929], [13.1729, 7.5992, 1.0533], [11.9353, 5.5729, 3.3794], [15.6733, 4.8306, 5.5025], [12.7422, 4.2343, 1.4404], [14.2993, 6.9181, 9.9245], [10.7427, 7.6505, 12.0571], [13.2593, 7.662, 7.6823], [12.0826, 5.6048, 9.9483], [16.0245, 4.6678, 11.7339], [13.1184, 4.8355, 7.6972], [11.9826, 11.1328, 3.2832], [8.3261, 11.8262, 5.4802], [10.8343, 11.7986, 1.0976], [9.5966, 9.6318, 3.286], [13.2489, 8.9517, 5.4818], [10.7424, 8.9447, 1.0787], [11.9851, 11.1379, 9.8671], [8.3533, 11.8145, 12.0574], [10.8481, 11.8072, 7.6713], [9.5916, 9.6316, 9.8717], [13.2278, 8.9297, 12.017], [10.7335, 8.978, 7.6691], [16.7705, 11.141, 3.2857], [13.1189, 11.8086, 5.4802], [15.5501, 11.7153, 1.1018], [14.3798, 9.6061, 3.294], [18.0384, 8.9832, 5.4845], [15.5417, 8.9212, 1.1128], [16.7701, 11.1319, 9.8672], [13.124, 11.7625, 12.053], [15.6457, 11.811, 7.6768], [14.378, 9.6302, 9.8463], [18.0126, 8.95, 12.0739], [15.5231, 8.9575, 7.6662], [12.562, 1.7379, 1.0515], [1.2088, 2.0934, 5.4996], [2.3891, 0.0211, 3.2831], [13.1888, 2.0954, 7.6944], [1.2363, 2.1018, 12.0337], [2.4053, 0.0124, 9.8659], [3.6132, 2.0922, 1.1159], [5.9816, 2.0936, 5.4848], [7.1765, -0.0043, 3.2939], [3.6097, 2.0866, 7.6663], [6.0165, 2.0657, 12.0653], [7.197, 0.0068, 9.87], [14.5955, 5.4939, 0.354], [3.6126, 6.2493, 5.4923], [4.7681, 4.2002, 3.2689], [15.5793, 6.2504, 7.6654], [3.6095, 6.233, 12.0609], [4.8211, 4.156, 9.8459], [8.3139, 2.0534, 1.096], [10.7667, 2.0926, 5.5147], [11.9768, 0.0939, 3.2302], [8.4036, 2.0907, 7.6844], [10.8097, 2.0591, 12.0904], [11.9904, 0.0116, 9.881], [5.9992, 6.2462, 1.1034], [8.3915, 6.2395, 5.4842], [9.5669, 4.1419, 3.3296], [6.0003, 6.2464, 7.6756], [8.3821, 6.2328, 12.0669], [9.6014, 4.1843, 9.8892], [17.9847, 10.3962, 1.0864], [5.9945, 10.4065, 5.4804], [7.2012, 8.3218, 3.277], [17.98, 10.397, 7.6722], [5.9956, 10.3931, 12.0554], [7.1905, 8.3262, 9.8731], [13.201, 6.2443, 5.4924], [14.3972, 4.1644, 3.3793], [10.7922, 6.2404, 7.6858], [10.846, 6.1893, 14.2611], [14.3902, 4.1874, 9.8691], [8.3812, 10.4082, 1.0943], [10.7848, 10.3919, 5.4789], [11.9922, 8.3088, 3.2931], [8.3925, 10.3959, 7.6746], [10.7688, 10.4003, 12.0676], [11.9784, 8.3167, 9.8468], [13.1769, 10.32, 1.0842], [15.5808, 10.3955, 5.4813], [16.7959, 8.3189, 3.3066], [13.1903, 10.396, 7.6632], [15.5681, 10.3186, 12.0656], [16.7693, 8.308, 9.8689]]}}}, "along c": {"the hops in one period of r²SCAN's route, each in some orientation and sense": [10, 1, 1, 10, 5, 10, 1, 1, 10, 5, 10, 1, 1, 10, 5, 10, 1, 1, 10, 5, 10, 1, 1, 10, 5, 10, 1, 1, 10, 5], "limiting hop": {"r²SCAN": 10, "PBEsol": 10, "RPBE": 10}, "migration barrier, eV": {"r²SCAN": 4.06, "PBEsol": 4.22, "RPBE": 3.82, "spread": "0.40 eV, or 10% of their mean size"}, "activation energy, with its formation, eV": {"r²SCAN": 9.45, "PBEsol": 9.61, "RPBE": 8.79, "spread": "0.83 eV, or 9% of their mean size"}, "r²SCAN migration volume": 12.5, "rates": {"r²SCAN unstable mode, i THz": 2.1, "r²SCAN Vineyard prefactor from form 1, in the fixed cell, THz": 23.0, "prefactor with thermal expansion, as used, THz": 1600.0, "log10 of the passages over one such saddle each way, per second, over the number of defects in the lowest form": {"100 °C": {"r²SCAN": -39.6, "PBEsol": -41.8, "RPBE": -36.4, "spread": 5.4}, "300 °C": {"r²SCAN": -20.5, "PBEsol": -21.9, "RPBE": -18.4, "spread": 3.5}, "400 °C": {"r²SCAN": -15.2, "PBEsol": -16.4, "RPBE": -13.4, "spread": 3.0}}}, "log10 of the defect's own diffusion coefficient at 300 °C, in cm²/s": {"r²SCAN": -36.4, "PBEsol": -37.8, "RPBE": -34.3}, "limiting saddle, in r²SCAN": {"moving atoms": [{"element": "Nb", "off the straight line": 0.84, "neighbours": {"Si": "2 at 2.45, 1 at 2.54, 1 at 2.65, 1 at 2.69, 1 at 2.71, 1 at 2.85"}}, {"element": "Si", "off the straight line": 1.11, "neighbours": {"Si": "1 at 2.19, 1 at 2.33, 1 at 2.61, 1 at 2.90", "Nb": "1 at 2.46, 1 at 2.63, 1 at 2.65"}}, {"element": "Si", "off the straight line": 1.12, "neighbours": {"Si": "1 at 2.19, 1 at 2.24, 1 at 2.29, 1 at 2.73", "Nb": "1 at 2.65"}}], "structure": {"elements, in order": "Si109Nb52", "positions": [[2.4349, 2.9923, 3.347], [13.1965, 3.4818, 5.5077], [15.7102, 3.5692, 1.0958], [13.7593, 1.7842, 2.4051], [3.4998, 0.657, 5.4363], [1.3652, 0.5938, 1.2043], [2.3946, 2.8392, 9.8877], [13.1175, 3.6936, 11.8891], [15.6171, 3.3504, 7.5748], [14.4351, 1.3241, 9.849], [3.6708, 0.6553, 12.0941], [1.2366, 0.7909, 7.6311], [7.1835, 2.8125, 3.3068], [3.527, 3.4851, 5.5456], [6.0477, 3.4841, 1.1229], [4.7552, 1.2731, 3.3039], [8.4549, 0.6585, 5.5034], [5.9419, 0.671, 1.1135], [7.2074, 2.8318, 9.8911], [3.5425, 3.481, 12.0833], [6.0586, 3.4825, 7.6951], [4.8012, 1.3121, 9.9036], [8.463, 0.6597, 12.0868], [5.9422, 0.6555, 7.6904], [4.8153, 6.9828, 3.3124], [15.5431, 7.6359, 5.4929], [18.0431, 7.6439, 1.1085], [16.798, 5.5202, 3.2925], [6.0501, 4.8022, 5.513], [3.5561, 4.8248, 1.1099], [4.8125, 6.9869, 9.8838], [15.5371, 7.6585, 12.0684], [18.057, 7.6443, 7.6977], [16.7997, 5.4588, 9.8746], [6.0667, 4.8093, 12.0849], [3.559, 4.813, 7.7068], [11.9497, 2.884, 3.3863], [8.3362, 3.482, 5.498], [10.8335, 3.5273, 1.0988], [9.607, 1.3172, 3.3164], [13.3538, 0.7617, 5.5014], [10.6584, 0.5972, 1.1326], [11.9825, 2.8104, 9.8548], [8.3446, 3.4878, 12.0828], [10.8557, 3.4969, 7.6899], [9.6082, 1.3145, 9.8897], [13.3337, 0.5031, 11.9494], [10.7398, 0.6584, 7.6885], [9.6023, 6.9988, 3.3131], [5.9481, 7.6462, 5.509], [8.4644, 7.6442, 1.1203], [7.2006, 5.4608, 3.3145], [10.8787, 4.7953, 5.5051], [8.3426, 4.8022, 1.1109], [9.6027, 6.9867, 9.8903], [5.9489, 7.6275, 12.0793], [8.4623, 7.6349, 7.6997], [7.2051, 5.4616, 9.8918], [10.8242, 4.8366, 12.0689], [8.3403, 4.8032, 7.6972], [7.1592, 11.0399, 3.258], [17.9666, 11.8032, 5.511], [20.3972, 11.6933, 1.1284], [19.1881, 9.6184, 3.3039], [8.4812, 8.9534, 5.5046], [5.9392, 8.9512, 1.113], [7.22, 11.1453, 9.8767], [17.9324, 11.7835, 12.0675], [20.4691, 11.8158, 7.6515], [19.1943, 9.6165, 9.8805], [8.4655, 8.9596, 12.0835], [5.9522, 8.9585, 7.699], [14.3989, 6.9958, 3.3034], [10.7539, 7.6394, 5.5022], [13.2569, 7.6566, 1.1164], [12.002, 5.5064, 3.3155], [15.6661, 4.7595, 5.4894], [13.1323, 4.879, 1.1276], [14.406, 6.9905, 9.8757], [10.7437, 7.6541, 12.0819], [13.2593, 7.6467, 7.6924], [12.0035, 5.4882, 9.8658], [15.6572, 4.8265, 12.0658], [13.1368, 4.8023, 7.6717], [11.9349, 11.1768, 3.326], [8.4815, 11.6451, 5.6303], [10.7574, 11.8115, 1.1707], [9.6322, 9.6, 3.3159], [13.2613, 8.9642, 5.4991], [10.745, 8.9758, 1.1183], [11.9992, 11.1403, 9.8867], [8.3831, 11.789, 12.0872], [10.8704, 11.8153, 7.6888], [9.6174, 9.6185, 9.9103], [13.2552, 8.9905, 12.0844], [10.7495, 8.9548, 7.7101], [16.7933, 11.1498, 3.3072], [13.1251, 11.7946, 5.5045], [15.6352, 11.7909, 1.1121], [14.3818, 9.6396, 3.3148], [18.0581, 8.9616, 5.5024], [15.5269, 8.9713, 1.1124], [16.7901, 11.1341, 9.8811], [13.1278, 11.8017, 12.0852], [15.6562, 11.7974, 7.6926], [14.4024, 9.6218, 9.8866], [18.0477, 8.9583, 12.0736], [15.5363, 8.9534, 7.6872], [13.0704, 2.1526, 0.3541], [1.1217, 0.891, 3.8839], [13.1945, 2.0897, 7.7213], [1.1793, 2.0811, 12.0929], [2.4191, -0.0093, 9.8886], [3.598, 2.0953, 1.118], [5.9765, 2.067, 5.491], [7.1871, -0.0012, 3.3081], [3.6293, 2.0677, 7.7284], [6.0067, 2.0783, 12.0837], [7.213, 0.003, 9.8906], [15.6039, 6.26, 1.0959], [3.6025, 6.2265, 5.5053], [4.7977, 4.155, 3.3248], [15.5909, 6.2107, 7.6791], [3.6145, 6.2289, 12.0729], [4.8082, 4.146, 9.8969], [8.3935, 2.071, 1.1189], [10.797, 2.0762, 5.5157], [12.0281, 0.0066, 3.3287], [8.3969, 2.0703, 7.6963], [10.8331, 2.0652, 12.0952], [12.0013, -0.0179, 9.8535], [6.005, 6.2227, 1.1173], [8.412, 6.2104, 5.5022], [9.6033, 4.1497, 3.3048], [6.0089, 6.2259, 7.6988], [8.4027, 6.2288, 12.0853], [9.6009, 4.1534, 9.8841], [17.9725, 10.3621, 1.1101], [6.0181, 10.3628, 5.5022], [7.211, 8.3094, 3.3152], [17.9987, 10.3795, 7.6924], [6.0136, 10.3538, 12.0721], [7.2084, 8.3048, 9.8964], [10.8001, 6.234, 1.1171], [13.199, 6.2385, 5.5047], [14.4087, 4.1745, 3.2941], [10.7922, 6.2269, 7.691], [13.1852, 6.2674, 12.072], [14.4241, 4.1693, 9.8282], [8.4103, 10.3803, 1.1062], [10.8262, 10.3448, 5.5393], [12.0041, 8.3028, 3.3075], [8.4154, 10.3566, 7.7326], [10.8133, 10.3826, 12.0844], [12.0082, 8.303, 9.8906], [13.1765, 10.391, 1.1263], [15.605, 10.3826, 5.5015], [16.7963, 8.3186, 3.3009], [13.2061, 10.3774, 7.6975], [15.5921, 10.3873, 12.0795], [16.7948, 8.2995, 9.8789]]}}}}, "for reference, copper's vacancy, calculated alike": {"migration barrier, eV": {"r²SCAN": 0.81, "PBEsol": 0.82, "RPBE": 0.69}, "activation energy, with its formation, eV": {"r²SCAN": 1.96, "PBEsol": 2.07, "RPBE": 1.68}}, "doubts": ["Some of these results are doubtful; see the notes after them."], "notes_on_the_results": {"doubts": ["The potential's search left paths untried or unsettled that might be lower."]}, "run_times": ["r²SCAN relaxation of the crystal, and its stresses in each functional, in our DFT code (9 atoms): 58 s on 16 vCPUs (AMD EPYC).", "r²SCAN relaxation in our DFT code (162 atoms): 20 s on 16 vCPUs (AMD EPYC).", "r²SCAN single point, with a search for lower electronic states, in our DFT code, 26 runs (161 to 162 atoms): 22 to 38 s each on one H200.", "PBEsol single point, with a search for lower electronic states, in our DFT code, 26 runs (161 to 162 atoms): 16 to 29 s each on one H200.", "RPBE single point, with a search for lower electronic states, in our DFT code, 26 runs (161 to 162 atoms): 16 to 40 s each on one H200.", "r²SCAN vibrations in our DFT code, 5 runs (161 to 162 atoms): 14 to 1,001 s each on one H200.", "search for forms and paths on a learned potential (161 atoms): 9,224 s on 16 vCPUs (Intel Xeon).", "r²SCAN single points on proposed structures in our DFT code, 5 runs (161 atoms): 180 to 267 s each on 16 vCPUs (AMD EPYC).", "r²SCAN relaxation in our DFT code, 15 runs (161 atoms): 8 to 17 s each on one H200.", "r²SCAN climbing-image elastic band in our DFT code, 20 runs (161 atoms): 18 to 53 s each on one H200."]}